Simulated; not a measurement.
{"formula": "Sc6Ru5Al7", "space_group": "P6_3/mcm", "property": "Bader charges", "method": {"name": "r²SCAN, with Bader's analysis of the density", "program": "our DFT code", "known_error": "In our tests on over 100 crystals, our DFT code's and VASP's mean charges of an element differed by 0.01 e in the median, and by about 0.3 e at most, in perchlorates, where our DFT code's match a calculation with all the electrons."}, "notes": ["Sites are numbered by element in the order of the structure's list, and are given only where an element's atoms differ by 0.05 e or more.", "A Bader charge is not an oxidation state: in a salt it's usually smaller, and in an alloy it also counts how the atoms share the space.", "Our own script averages the atoms' charges, and gives any maximum of the density on a bond between two like atoms of a non-metal or metalloid to those atoms.", "Electrons between the atoms, as in an electride, count as an atom's unless the density has a maximum there."], "caution": "The crystal's structure or ground state is in some doubt; see the notes after the results.", "values": {"mean_charges_e": {"Sc": 1.5, "Ru": -3.39, "Al": 1.13}, "charges_of_unlike_sites_e": {"Ru1": -4.06, "Ru2": -2.94, "Al1": 1.26, "Al2": 1.11}, "mean_basin_volumes_Å3": {"Sc": 11.5, "Ru": 31.4, "Al": 10.7}}, "structure": {"cell": {"a": 9.212, "c": 8.201}, "sites": [["Sc", "12k", 0.3242, 0, 0.0523], ["Ru", "4d", "1/3", "2/3", 0], ["Ru", "6g", 0.8265, 0, 0.25], ["Al", "2b", 0, 0, 0], ["Al", "12j", 0.1727, 0.6814, 0.25]], "relaxed_in": "r²SCAN", "starting_structure": "a guess, made by putting other elements into another crystal's structure, and relaxing or resizing it with learned potentials"}, "ground_state": {"method": "r²SCAN", "program": "our DFT code", "energy_above_hull_meV_per_atom": 0, "magnetic_order": "ferromagnetic", "kind_of_order_is_decided_in_this_method": false}, "notes_on_the_results": {"notes": ["The remaining notes are on the crystal's structure and ground state.", "The magnetic order is undecided, since the lowest states are too close to rank with confidence. DFT often gives a metal weak moments that the real one lacks, so this one's may not be real."]}, "run_times": {"this_property": ["Our DFT code, r²SCAN single point with Bader charges (36 atoms, 6×6×6 k-mesh, spin-polarised): 3.4 min on 16 vCPUs (Intel Xeon)."]}}